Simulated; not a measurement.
{"material": "I-42m Ag₂BaGeS₄(110) on R-3m Ge₄As₂Te₇(0001)", "family": "junctions of semiconductors and insulators", "design": {"substrate": "Ge4As2Te7", "film": "Ag2BaGeS4", "fit": 1}, "method": "One abrupt interface between two stoichiometric slabs in vacuum, at 0 K, with the film strained to the substrate. Indices are on the axes of each space group's standard setting. Each crystal was relaxed beforehand in r²SCAN+rVV10 in VASP. The learned potential PET-MAD ranked its faces and endings, and with D3 chose the arrangement, and but for magnetic metals and some other magnets set the film's thinning and inner displacements and each slab's far face, which DFT holds as they are. r²SCAN+rVV10 in our DFT code (PAW, 480 eV, dipole correction) relaxed up to 6 Å on each side of the interface, and the same atoms of each slab alone, for up to three pairs of endings. The values are those of the pair with the highest work of separation less the cost of its two cuts, which is the potential's less what the bare slabs gain in DFT. Band edges are those of the unstrained bulk crystals in HSE06, plus any spin–orbit shift, lined up by the atoms' potentials in each slab's middle, and followed to the interface along any field there. The spin–orbit shifts of Ge₄As₂Te₇ are HSE06's own, on that build. They're how far the whole zone's edges move, against the mean potential, when the coupling is turned on. The spin–orbit shifts of Ag₂BaGeS₄ are from r²SCAN in VASP. For Ag₂BaGeS₄, VASP's first run ended with a residual of over 0.02 in its density, so the shifts are a second's, which left the kinetic energy's density unmixed.", "check_against_measurements": {"summary": "The valence offsets were compared with published measurements on 103 pairs, whatever face was measured, and the conduction offsets on 40, many of them derived from measured gaps. They were 0.91 and 0.93 eV off (root mean square). Half of the valence offsets were within 0.38 eV, but 19 missed by over 1 eV, and the worst by 3.9 eV. Sorted afterwards, those with a face that is said to be made neutral by a partly filled plane, or with a warning of a field, did no better than predicting no change, and those with a gap of over 6 eV were about 1.2 eV off. The work and the dipole are unchecked. About a fifth of the library was added after this comparison: most of its magnets, ordered alloys and semimetals, every crystal of over 24 atoms, and those with Pr, Nd or a noble gas.", "properties": {"valence offset": {"bar": "missed, with a mean error in a change of 0.92 eV, against a bar of 0.35 and 1.76 for predicting no change", "least_change_taken_as_resolved": "0.95 eV"}, "conduction offset": {"bar": "missed, with a mean error in a change of 0.70 eV, against a bar of 0.35 and 1.42 for predicting no change", "least_change_taken_as_resolved": "0.95 eV"}}}, "known_limit": "Our DFT code often warns that a k-mesh, which is shifted off Γ, lacks the crystal's symmetry. For 107 bulk crystals with that warning, the HSE06 gaps were within 0.1 eV of VASP's. Its effect on the slabs is untested.", "warnings": ["Nothing tests how far the two crystals would react in time, or whether this interface could be grown. Other faces, endings or oxygen contents can give very different values."], "caution": "Some of these results are doubtful; see the notes after them.", "substrate": {"formula": "Ge4As2Te7", "space_group": "R-3m", "lattice_lengths_A": [4.142, 4.142, 70.963], "face": "(0001)", "cells_in_the_ending": 1, "outer_planes_before_relaxing": "Te, As at 1.5 Å", "on_the_relaxed_bare_face": "each element's outermost atom lies at a depth of 0.0 Å for Te, 1.5 Å for As and 5.1 Å for Ge", "hse06_gap_eV": 0.12, "r2scan_rvv10_gap_without_spin_orbit_coupling_eV": 0.11, "spin_orbit_coupling_included": true, "bare_ionisation_energy_eV": 4.51, "bare_electron_affinity_eV": 4.39}, "film": {"formula": "Ag2BaGeS4", "space_group": "I-42m", "lattice_lengths_A": [6.813, 6.813, 8.001], "face": "(110)", "cells_in_the_ending": 1, "outer_planes_before_relaxing": "Ag, S at 0.6 Å, BaGeS₂ at 2.4 Å (the cut goes through a plane of Ag₂, and leaves it partly filled, with Ag)", "on_the_relaxed_bare_face": "each element's outermost atom lies at a depth of 0.0 Å for S, 0.2 Å for Ag, 1.8 Å for Ge and 2.0 Å for Ba", "note": "The lattice lengths are the unstrained crystal's, and the bare levels the strained film's.", "hse06_gap_eV": 1.63, "r2scan_rvv10_gap_without_spin_orbit_coupling_eV": 0.98, "spin_orbit_coupling_included": true, "bare_ionisation_energy_eV": 4.92, "bare_electron_affinity_eV": 3.29}, "fit": "3 cells of Ag₂BaGeS₄(110) on 8 of Ge₄As₂Te₇(0001), with [001] along [1-210], in 118.9 Å² and 224 atoms; the film is strained by +3.5% and −0.7% in the plane and −0.9% along its normal", "values": {"valence_offset_eV": -0.08, "conduction_offset_eV": 1.43, "work_of_separation_J_per_m2": 0.45, "shortest_distance_across_A": 2.67, "interface_dipole_eV": 0.33, "alignment": "between types I and II, as the two valence edges are nearly level"}, "standard_errors": {"valence_offset_eV": 0.2, "conduction_offset_eV": 0.2, "interface_dipole_eV": 0.2}, "definitions": {"valence_offset_eV": "The film's valence edge less the substrate's.", "conduction_offset_eV": "The film's conduction edge less the substrate's.", "work_of_separation_J_per_m2": "The energy to part the interface into two relaxed slabs, with the film still strained.", "shortest_distance_across_A": "The shortest distance between an atom of the substrate and one of the film.", "interface_dipole_eV": "How far joining raises the film's levels against the substrate's, from where a common vacuum level puts them.", "standard_errors": "Rough allowances for tied endings, a field in a slab, charge in r²SCAN's bands or a semimetal's gap on the k-mesh. They aren't statistical, and leave out the method's own error."}, "search": ["the learned potential PET-MAD, with D3's dispersion, relaxed 32 placings, and has a work of separation of 0.47 J/m² for this one", "Ge₄As₂Te₇ ends, before relaxing and in one cell of its face, in Te, As at 1.5 Å", "Ag₂BaGeS₄ ends, before relaxing and in one cell of its face, in Ag, S at 0.6 Å, BaGeS₂ at 2.4 Å (the cut goes through a plane of Ag₂, and leaves it partly filled, with Ag)"], "other_endings": [], "bonding": "shortest distance across 2.67 Å (Ag–Te, the film's atom first); contacts within 1.17 times their covalent radii and 0.7 Å of both atoms' shortest: Ag–Te 3.4 per nm² at 2.67–3.08 Å", "structure": {"cell_A": [[-8.285, 0.0, 0.0], [4.142, -14.349, 0.0], [0.0, 0.0, 60.48]], "symbols": "Te As Te Ge Te Ge Te Ge Te Ge Te As Te Te As Te Ge Te Ge Te Ge Te Ge Te As Te Te As Te Ge Te Ge Te Ge Te Ge Te As Te Te As Te Ge Te Ge Te Ge Te Ge Te As Te Te As Te Ge Te Ge Te Ge Te Ge Te As Te Te As Te Ge Te Ge Te Ge Te Ge Te As Te Te As Te Ge Te Ge Te Ge Te Ge Te As Te Te As Te Ge Te Ge Te Ge Te Ge Te As Te Ag S Ba Ge S S S Ag Ag S Ba Ge S S S Ag Ag S Ba Ge S S S Ag Ag S Ba Ge S S S Ag Ag S Ba Ge S S S Ag Ag S Ba Ge S S S Ag Ag S Ba Ge S S S Ag Ag S Ba Ge S S S Ag Ag S Ba Ge S S S Ag Ag S Ba Ge S S S Ag Ag S Ba Ge S S S Ag Ag S Ba Ge S S S Ag Ag S Ba Ge S S S Ag Ag S Ba Ge S S S Ag Ag S Ba Ge S S S Ag", "substrate_atoms": 104, "positions_from_the_learned_potential_A": [[2.07, -10.76, 7.22], [-2.07, -8.37, 8.76], [0.0, -9.56, 10.59], [-2.07, -10.76, 12.26], [-2.07, -8.37, 14.05], [-0.0, -9.57, 15.77], [-2.07, -10.76, 17.53], [-2.07, -8.37, 19.29], [-0.0, -9.57, 21.0], [-0.0, -7.17, 22.8], [-2.08, -8.32, 24.54], [0.17, -9.52, 26.4], [-4.24, -7.11, 27.94], [0.0, -7.17, 7.22], [-4.14, -4.78, 8.76], [-2.07, -5.98, 10.59], [-4.14, -7.17, 12.26], [-4.14, -4.78, 14.05], [-2.07, -5.98, 15.77], [-4.14, -7.17, 17.53], [-4.14, -4.78, 19.29], [-2.07, -5.98, 21.0], [-2.07, -3.59, 22.8], [-4.11, -4.83, 24.5], [-2.1, -6.05, 26.25], [-6.12, -3.47, 27.73], [-2.07, -3.59, 7.22], [-6.21, -1.2, 8.76], [-4.14, -2.39, 10.59], [-6.21, -3.59, 12.26], [-6.21, -1.2, 14.05], [-4.14, -2.39, 15.77], [-6.21, -3.59, 17.53], [-6.21, -1.2, 19.29], [-4.14, -2.39, 21.0], [-4.14, -0.0, 22.8], [-6.22, -1.23, 24.4], [-4.16, -2.33, 26.26], [-8.26, -0.02, 27.89], [-2.07, -10.76, 7.22], [2.07, -8.37, 8.76], [-4.14, -9.56, 10.59], [2.07, -10.76, 12.26], [2.07, -8.37, 14.05], [-4.14, -9.57, 15.77], [2.07, -10.76, 17.53], [2.07, -8.37, 19.29], [-4.14, -9.57, 21.0], [-4.14, -7.17, 22.8], [2.06, -8.37, 24.51], [-4.2, -9.65, 26.37], [0.06, -7.21, 27.96], [-4.14, -7.17, 7.22], [0.0, -4.78, 8.76], [-6.21, -5.98, 10.59], [0.0, -7.17, 12.26], [0.0, -4.78, 14.05], [-6.21, -5.98, 15.77], [-0.0, -7.17, 17.53], [-0.0, -4.78, 19.29], [-6.21, -5.98, 21.0], [-6.21, -3.59, 22.8], [-0.06, -4.78, 24.48], [-6.14, -5.96, 26.33], [-2.11, -3.46, 27.9], [-6.21, -3.59, 7.22], [-2.07, -1.2, 8.76], [0.0, -2.39, 10.59], [-2.07, -3.59, 12.26], [-2.07, -1.2, 14.05], [-0.0, -2.39, 15.77], [-2.07, -3.59, 17.53], [-2.07, -1.2, 19.29], [-0.0, -2.39, 21.0], [-0.0, -0.0, 22.8], [-2.03, -1.15, 24.43], [-0.0, -2.37, 26.31], [-4.25, -0.01, 27.83], [-4.14, -14.35, 7.22], [0.0, -11.96, 8.76], [2.08, -13.15, 10.59], [0.0, -14.35, 12.26], [0.0, -11.96, 14.05], [2.07, -13.15, 15.77], [-4.14, 0.0, 17.53], [-0.0, -11.96, 19.29], [2.07, -13.15, 21.0], [2.07, -10.76, 22.8], [0.02, -11.97, 24.47], [2.03, -13.17, 26.34], [-2.1, -10.93, 27.73], [0.0, -14.35, 7.22], [-4.14, -11.96, 8.76], [-2.07, -13.15, 10.59], [-4.14, -14.35, 12.26], [-4.14, -11.96, 14.05], [-2.07, -13.15, 15.77], [0.0, 0.0, 17.53], [-4.14, -11.96, 19.29], [-2.07, -13.15, 21.0], [-2.07, -10.76, 22.8], [-4.19, -11.93, 24.47], [-2.06, -13.23, 26.27], [2.07, -10.78, 27.95], [-2.1, -11.03, 53.07], [1.39, -13.55, 53.26], [-4.01, -13.86, 51.24], [0.2, -13.84, 51.42], [-1.18, -12.11, 51.19], [-5.23, -1.3, 51.44], [1.46, -13.79, 49.56], [2.68, -11.37, 49.02], [-2.33, -1.81, 48.86], [-2.7, -13.81, 48.36], [0.14, -13.77, 46.57], [-4.0, -13.78, 46.57], [-5.26, -2.38, 46.57], [-1.13, -10.81, 46.57], [-2.74, -13.79, 44.75], [-1.93, -1.83, 44.18], [2.22, -11.39, 44.18], [1.41, -13.79, 43.61], [-4.0, -13.77, 41.79], [0.14, -13.78, 41.79], [-1.11, -11.95, 41.79], [-5.28, -1.24, 41.79], [1.41, -13.79, 39.98], [2.21, -11.4, 39.41], [-1.93, -1.83, 39.4], [-2.73, -13.79, 38.84], [0.14, -13.77, 37.02], [-4.0, -13.78, 37.02], [-5.26, -2.38, 37.02], [-1.13, -10.81, 37.02], [-2.69, -13.8, 35.23], [-2.12, -1.84, 34.63], [2.58, -11.37, 34.52], [1.44, -13.77, 34.13], [-3.94, -13.9, 32.32], [0.25, -13.84, 32.25], [-1.1, -12.04, 32.34], [-5.2, -1.27, 32.12], [1.68, -13.63, 30.58], [-2.27, -11.21, 30.39], [-6.25, -6.25, 53.07], [-2.76, -8.76, 53.26], [0.13, -9.07, 51.24], [-3.94, -9.06, 51.42], [-5.32, -7.32, 51.19], [3.06, -10.87, 51.44], [-2.68, -9.0, 49.56], [-1.46, -6.59, 49.02], [-2.33, -11.37, 48.86], [1.44, -9.03, 48.36], [-4.0, -8.99, 46.57], [0.14, -8.99, 46.57], [3.03, -11.95, 46.57], [-5.28, -6.02, 46.57], [1.41, -9.01, 44.75], [-1.93, -11.4, 44.18], [-1.93, -6.61, 44.18], [-2.73, -9.0, 43.61], [0.14, -8.99, 41.79], [-4.0, -8.99, 41.79], [-5.26, -7.17, 41.79], [3.01, -10.81, 41.79], [-2.74, -9.01, 39.98], [-1.93, -6.61, 39.41], [-1.93, -11.39, 39.4], [1.41, -9.0, 38.84], [-4.0, -8.99, 37.02], [0.14, -8.99, 37.02], [3.03, -11.95, 37.02], [-5.28, -6.02, 37.02], [1.44, -9.03, 35.21], [-2.17, -11.38, 34.65], [-1.68, -6.61, 34.61], [-2.75, -8.99, 34.12], [0.13, -9.02, 32.29], [-3.97, -8.98, 32.24], [-5.38, -7.25, 32.26], [3.11, -10.83, 32.1], [-2.58, -8.7, 30.56], [-6.27, -6.59, 29.97], [-2.1, -1.46, 53.07], [-6.9, -3.98, 53.26], [-4.01, -4.29, 51.24], [0.2, -4.28, 51.42], [-1.18, -2.54, 51.19], [-1.09, -6.08, 51.44], [-6.83, -4.22, 49.56], [-5.6, -1.8, 49.02], [1.82, -6.59, 48.86], [-2.7, -4.25, 48.36], [0.14, -4.2, 46.57], [-4.0, -4.21, 46.57], [-1.11, -7.17, 46.57], [-1.13, -1.24, 46.57], [-2.74, -4.22, 44.75], [-6.07, -6.61, 44.18], [-6.07, -1.83, 44.18], [-6.88, -4.22, 43.61], [-4.0, -4.2, 41.79], [0.14, -4.21, 41.79], [-1.11, -2.38, 41.79], [-1.13, -6.02, 41.79], [-6.88, -4.22, 39.98], [-6.07, -1.83, 39.41], [-6.07, -6.61, 39.4], [-2.73, -4.22, 38.84], [0.14, -4.2, 37.02], [-4.0, -4.21, 37.02], [-1.11, -7.17, 37.02], [-1.13, -1.24, 37.02], [-2.73, -4.23, 35.21], [-6.3, -6.61, 34.65], [-5.77, -1.81, 34.54], [-6.88, -4.19, 34.15], [-4.02, -4.29, 32.26], [0.12, -4.29, 32.32], [-1.18, -2.47, 32.26], [-1.18, -6.05, 32.22], [-6.81, -4.19, 30.61], [-1.95, -1.65, 29.95]], "relaxed_positions_A": [[2.07, -10.76, 7.22], [-2.07, -8.37, 8.76], [0.0, -9.56, 10.59], [-2.07, -10.76, 12.26], [-2.07, -8.37, 14.05], [0.0, -9.57, 15.77], [-2.07, -10.76, 17.53], [-2.07, -8.37, 19.29], [0.0, -9.57, 21.0], [0.0, -7.17, 22.8], [-2.08, -8.36, 24.57], [0.2, -9.48, 26.42], [-4.19, -7.13, 27.93], [0.0, -7.17, 7.22], [-4.14, -4.78, 8.76], [-2.07, -5.98, 10.59], [-4.14, -7.17, 12.26], [-4.14, -4.78, 14.05], [-2.07, -5.98, 15.77], [-4.14, -7.17, 17.53], [-4.14, -4.78, 19.29], [-2.07, -5.98, 21.0], [-2.07, -3.59, 22.8], [-4.11, -4.85, 24.51], [-2.23, -6.03, 26.19], [-6.11, -3.51, 27.77], [-2.07, -3.59, 7.22], [-6.21, -1.2, 8.76], [-4.14, -2.39, 10.59], [-6.21, -3.59, 12.26], [-6.21, -1.2, 14.05], [-4.14, -2.39, 15.77], [-6.21, -3.59, 17.53], [-6.21, -1.2, 19.29], [-4.14, -2.39, 21.0], [-4.14, 0.0, 22.8], [-6.22, -1.25, 24.41], [-4.17, -2.32, 26.29], [-8.25, -0.04, 27.88], [-2.07, -10.76, 7.22], [2.07, -8.37, 8.76], [-4.14, -9.56, 10.59], [2.07, -10.76, 12.26], [2.07, -8.37, 14.05], [-4.14, -9.57, 15.77], [2.07, -10.76, 17.53], [2.07, -8.37, 19.29], [-4.14, -9.57, 21.0], [-4.14, -7.17, 22.8], [2.07, -8.41, 24.54], [-4.18, -9.63, 26.37], [0.14, -7.21, 28.0], [-4.14, -7.17, 7.22], [0.0, -4.78, 8.76], [-6.21, -5.98, 10.59], [0.0, -7.17, 12.26], [0.0, -4.78, 14.05], [-6.21, -5.98, 15.77], [0.0, -7.17, 17.53], [0.0, -4.78, 19.29], [-6.21, -5.98, 21.0], [-6.21, -3.59, 22.8], [-0.02, -4.8, 24.47], [-6.17, -5.95, 26.4], [-2.09, -3.46, 27.91], [-6.21, -3.59, 7.22], [-2.07, -1.2, 8.76], [0.0, -2.39, 10.59], [-2.07, -3.59, 12.26], [-2.07, -1.2, 14.05], [0.0, -2.39, 15.77], [-2.07, -3.59, 17.53], [-2.07, -1.2, 19.29], [0.0, -2.39, 21.0], [0.0, 0.0, 22.8], [-2.02, -1.17, 24.44], [-0.03, -2.34, 26.33], [-4.23, -0.05, 27.86], [-4.14, -14.35, 7.22], [0.0, -11.96, 8.76], [2.08, -13.15, 10.59], [0.0, -14.35, 12.26], [0.0, -11.96, 14.05], [2.07, -13.15, 15.77], [-4.14, 0.0, 17.53], [0.0, -11.96, 19.29], [2.07, -13.15, 21.0], [2.07, -10.76, 22.8], [0.01, -11.99, 24.49], [2.04, -13.13, 26.34], [-2.08, -10.96, 27.76], [0.0, -14.35, 7.22], [-4.14, -11.96, 8.76], [-2.07, -13.15, 10.59], [-4.14, -14.35, 12.26], [-4.14, -11.96, 14.05], [-2.07, -13.15, 15.77], [0.0, 0.0, 17.53], [-4.14, -11.96, 19.29], [-2.07, -13.15, 21.0], [-2.07, -10.76, 22.8], [-4.17, -11.94, 24.5], [-2.05, -13.24, 26.29], [2.1, -10.81, 27.94], [-2.12, -11.02, 53.1], [1.37, -13.53, 53.28], [-4.02, -13.84, 51.26], [0.19, -13.83, 51.44], [-1.19, -12.09, 51.21], [-5.24, -1.28, 51.46], [1.44, -13.77, 49.58], [2.67, -11.36, 49.04], [-2.34, -1.79, 48.89], [-2.71, -13.8, 48.38], [0.13, -13.76, 46.59], [-4.02, -13.76, 46.59], [-5.27, -2.37, 46.59], [-1.15, -10.79, 46.59], [-2.75, -13.77, 44.77], [-1.94, -1.82, 44.2], [2.2, -11.38, 44.2], [1.39, -13.77, 43.63], [-4.02, -13.76, 41.81], [0.13, -13.76, 41.82], [-1.13, -11.93, 41.81], [-5.29, -1.22, 41.81], [1.39, -13.77, 40.0], [2.2, -11.38, 39.43], [-1.94, -1.81, 39.43], [-2.75, -13.77, 38.86], [0.13, -13.76, 37.04], [-4.02, -13.76, 37.04], [-5.27, -2.37, 37.04], [-1.15, -10.79, 37.04], [-2.7, -13.79, 35.25], [-2.18, -1.83, 34.66], [2.61, -11.34, 34.53], [1.46, -13.76, 34.12], [-3.95, -13.9, 32.36], [0.26, -13.84, 32.25], [-1.11, -12.06, 32.38], [-5.18, -1.27, 32.12], [1.67, -13.62, 30.56], [-2.15, -11.15, 30.43], [-6.26, -6.23, 53.1], [-2.77, -8.75, 53.28], [0.12, -9.06, 51.26], [-3.95, -9.04, 51.44], [-5.34, -7.31, 51.21], [3.04, -10.85, 51.46], [-2.7, -8.99, 49.58], [-1.47, -6.57, 49.04], [-2.34, -11.36, 48.89], [1.43, -9.01, 48.38], [-4.02, -8.97, 46.59], [0.13, -8.98, 46.59], [3.02, -11.93, 46.59], [-5.29, -6.01, 46.59], [1.39, -8.99, 44.77], [-1.94, -11.38, 44.2], [-1.94, -6.6, 44.2], [-2.75, -8.99, 43.63], [0.13, -8.97, 41.81], [-4.02, -8.98, 41.82], [-5.27, -7.15, 41.81], [2.99, -10.79, 41.81], [-2.75, -8.99, 40.0], [-1.94, -6.6, 39.43], [-1.94, -11.38, 39.43], [1.39, -8.99, 38.86], [-4.02, -8.97, 37.04], [0.13, -8.98, 37.04], [3.02, -11.93, 37.04], [-5.29, -6.01, 37.04], [1.44, -9.01, 35.24], [-2.27, -11.37, 34.7], [-1.63, -6.59, 34.62], [-2.75, -8.98, 34.11], [0.12, -9.04, 32.36], [-3.96, -8.98, 32.23], [-5.39, -7.26, 32.26], [3.12, -10.83, 32.09], [-2.58, -8.69, 30.54], [-6.36, -6.59, 30.05], [-2.12, -1.45, 53.1], [-6.91, -3.97, 53.28], [-4.02, -4.28, 51.26], [0.19, -4.26, 51.44], [-1.19, -2.53, 51.21], [-1.1, -6.07, 51.46], [-6.84, -4.2, 49.58], [-5.62, -1.79, 49.04], [1.8, -6.58, 48.89], [-2.71, -4.23, 48.38], [0.13, -4.19, 46.59], [-4.02, -4.2, 46.59], [-1.13, -7.15, 46.59], [-1.15, -1.22, 46.59], [-2.75, -4.21, 44.77], [-6.08, -6.6, 44.2], [-6.08, -1.81, 44.2], [-6.89, -4.21, 43.63], [-4.02, -4.19, 41.81], [0.13, -4.2, 41.82], [-1.13, -2.37, 41.81], [-1.15, -6.01, 41.81], [-6.89, -4.21, 40.0], [-6.08, -1.82, 39.43], [-6.08, -6.6, 39.43], [-2.75, -4.21, 38.86], [0.13, -4.19, 37.04], [-4.02, -4.2, 37.04], [-1.13, -7.15, 37.04], [-1.15, -1.22, 37.04], [-2.73, -4.22, 35.24], [-6.36, -6.59, 34.67], [-5.71, -1.79, 34.55], [-6.89, -4.17, 34.16], [-4.03, -4.3, 32.34], [0.11, -4.27, 32.33], [-1.22, -2.47, 32.26], [-1.17, -6.06, 32.22], [-6.81, -4.17, 30.62], [-1.99, -1.65, 29.98]], "largest_force_eV_per_A": 0.026}, "notes_on_the_results": {"warnings": ["Spin–orbit coupling may close or invert Ge₄As₂Te₇'s gap, so its edges may be out by a few tenths of an eV.", "Ag₂BaGeS₄'s bare levels, and so the dipole, are those of its partly filled plane, and may be far from a real surface's. So may the line-up, where the crystals hardly bond.", "In r²SCAN's narrower gaps the two crystals' bands overlap, so charge that passes between them may make the offsets too small.", "The comparison with measurements had no search of the whole zone, and took every spin–orbit shift from r²SCAN, so it doesn't test how the edges of Ge₄As₂Te₇ are found here."]}, "run_times": ["structure search with the learned potential PET-MAD and D3 (224 atoms): 436 s on 16 vCPUs (AMD EPYC).", "r²SCAN+rVV10 potentials and edges of a bulk crystal in our DFT code, 2 runs (8 to 13 atoms): 5 to 8 s each on 16 vCPUs (AMD EPYC).", "HSE06 band edges of a bulk crystal in our DFT code, 2 runs (8 to 13 atoms): 12 to 43 s each on 16 vCPUs (AMD EPYC).", "r²SCAN+rVV10 relaxation of a slab in our DFT code, 3 runs (104 to 224 atoms): 58 to 1,043 s each on 16 vCPUs (Intel Xeon).", "r²SCAN+rVV10 single point of a slab in our DFT code (224 atoms): 301 s on 60 vCPUs (Intel Xeon).", "r²SCAN+rVV10 single point of a slab in our DFT code, 2 runs (104 to 120 atoms): 157 to 243 s each on 16 vCPUs (Intel Xeon).", "HSE06 band edges of Ge₄As₂Te₇, at listed points and over the zone, in our DFT code (13 atoms): 103 s on 16 vCPUs (AMD EPYC).", "HSE06 band edges of Ge₄As₂Te₇ over the zone, without and with spin–orbit coupling, each started from r²SCAN, in our DFT code (13 atoms): 436 s on 16 vCPUs (Intel Xeon).", "HSE06 band edges of Ag₂BaGeS₄, at listed points and over the zone, in our DFT code (8 atoms): 15 s on 16 vCPUs (AMD EPYC)."]}